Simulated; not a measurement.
{"property": "cleavage with guests", "host": "Cu", "host_structure": "fcc", "plane": "(1 1 1)", "guest": "Al on Cu sites", "coverage": "9.04 per nm², which is 1 in 2 of the plane's own cells", "series": ["The cleavage of fcc Cu on (1 1 1), with guests on Cu sites, 1 in 2 cells", "The cleavage of fcc Cu on (1 1 1), with Al on Cu sites"], "definition": "The guests lie in an ordered sheet at the cut. The work of separation is the energy to part the crystal at a cut, per unit area, and so is the sum of the two new faces' energies. The rigid one moves the two sides apart with no atom relaxed, and the traction is its slope with the opening. The relaxed work's change for each guest is the guest's energy on the new face less that in the crystal, which is the segregation energy in Rice and Wang's theory of embrittlement. A negative one weakens the crystal. The number of guests is fixed, as in a fast fracture, and every cell is neutral. The relaxed work takes them from their lowest form in the crystal to their lowest on a face, and the rigid one parts the crystal as it has relaxed around them. The rigid values are those of one cut. The cut one layer further along, or one that leaves the guests on the other half, can be weaker. Other defects of the same atoms in the crystal, such as an interstitial guest beside a vacancy, weren't searched, and may be lower. The z axis is the plane's normal, so a slab's upper face is (1 1 1).", "method": "r²SCAN in VASP 6.6.1 (a patched build), on 14 sites that are 14.4 Å thick, in a cell of 2.53 × 4.38 Å, with about 12.5 Å of vacuum once they're apart. The learned potential PET-MAD ranked the plane's cuts, of which r²SCAN's lowest was taken, and searched the clean faces for a reconstruction in this cell. It then relaxed the guest from the faces' outermost Cu sites, and from each sort of Cu site in the crystal, in 23 relaxations. r²SCAN relaxed the lowest forms, and every value and structure here is DFT's. In the crystal the plane's lattice and the cell's lean were held, and its height relaxed on the coarser mesh, so the traction at no opening isn't quite zero. The guest was given no moment of its own in its relaxations. Proposed forms in which a layer peels off, or a whole dense plane of a clean face slides onto other sites, were left out, since in a metastable crystal they begin another phase. The slab's middle, with 2 of its atoms, was held as in the crystal. The rest was relaxed on 72 k-points, and the energy is on 216 k-points, with Methfessel–Paxton smearing of 0.3 eV and, where its faces differ, a dipole correction. A relaxation had that only if the slab has a gap and its two vacuum levels differ by over 1 eV. The closed cell has the same points in the plane, and its cut was opened by lengthening its third vector, with fewer points along that as it opens, which can move the curve's tail by up to 3% of the work. All values are from plane waves to 600 eV and the PAW datasets Cu_GW and Al. Stresses were corrected for the basis's Pulay stress. The clean cells were run without spin. PBEsol, RPBE and r²SCAN+rVV10 repeated the key energies, and the traction at r²SCAN's peak, as single points on its structures, strained to their own lattices, but for r²SCAN+rVV10, which is on r²SCAN's. The other functionals had the starting moments of r²SCAN's magnetic states, and tried no others. Bader's charges are from critic2. Neighbours are listed out to 3.08 Å, or to 1.22 times the nearest one's distance if that is more, and gaps are those on the k-mesh. There is no spin–orbit coupling, zero-point motion or temperature.", "known_errors": "On the cases calculated so far, the main method missed its check against published measurements, most of them taken from abstracts or at second hand: against solutes' measured enthalpies of segregation to elements' surfaces, the sign was right in 63 of 69. The size was off by 85% (0.33 eV) at the median of 30, and typically 1.7 times the measured one, and the order was right in 87% of the pairs whose measurements differ by over 30%. In a few tests, a finer k-mesh, a thicker slab or single points in a second code, our DFT code, moved a guest's change in the relaxed work by about 0.01 eV, or under 1% of its cell's work. A harder search of 9 random cases moved none by over 0.01 eV. Those forms are included, but a face, or a guest on a site, may have a lower one too. The changes in the rigid work and the traction depend far more on the guest's form, and on how it lies to the cut: with N in AlN, two equally low forms give the first as 0.0 and −1.0 eV. ", "change_in_the_relaxed_work_eV_per_guest": {"r2SCAN": -0.28, "PBEsol": -0.28, "RPBE": -0.14, "r2SCAN+rVV10": -0.32}, "agreement_on_that_change": "The methods agree on the sign. They span 0.18 eV, or 71% of their mean size.", "change_in_the_relaxed_work_percent": {"r2SCAN": -13.1, "PBEsol": -12.5, "RPBE": -8.7, "r2SCAN+rVV10": -12.5}, "change_in_the_rigid_work_eV_per_guest": {"r2SCAN": -0.27, "PBEsol": -0.26, "RPBE": -0.14, "r2SCAN+rVV10": -0.31}, "change_in_the_peak_traction_percent": {"r2SCAN": -7.0, "PBEsol": -9.9, "RPBE": -4.6, "r2SCAN+rVV10": -8.0}, "agreement_on_the_traction's_change": "The methods agree on the sign. They span 5.3 percentage points, or 72% of their mean size.", "relaxed_work_of_separation_J_per_m2": {"with_guests": {"r2SCAN": 2.73, "PBEsol": 2.88, "RPBE": 2.03, "r2SCAN+rVV10": 3.26}, "clean": {"r2SCAN": 3.14, "PBEsol": 3.29, "RPBE": 2.23, "r2SCAN+rVV10": 3.73}}, "peak_traction_GPa": {"with_guests": {"r2SCAN": 20.7, "PBEsol": 21.3, "RPBE": 16.5, "r2SCAN+rVV10": 22.2}, "clean": {"r2SCAN": 22.2, "PBEsol": 23.6, "RPBE": 17.3, "r2SCAN+rVV10": 24.1}}, "cut": {"bonds_broken_in_the_cell": "6 Cu–Cu of 2.53 Å", "outermost_atoms": "2 Cu on both faces", "gap_between_its_atomic_planes_ang": 2.06}, "perfect_crystal_r2SCAN": {"space_group": "Fm-3m (225)", "conventional_cell_to_which_the_indices_refer": {"a_ang": 3.573}, "atoms": [{"element": "Cu", "neighbours_ang": "12 Cu at 2.527", "bader_charge_e": 0.0}]}, "guest_in_the_crystal_r2SCAN": {"distance_from_the_cut's_middle_ang": 1.06, "neighbours_ang": "4 Cu at 2.527, 2 Al at 2.527, 4 Cu at 2.566, 2 Cu at 2.578", "bader_charge_e": 1.36, "expansion_along_the_normal_ang": 0.12, "starts_on_the_coarser_mesh": [{"start": "one of the search's", "ended": "as the one given"}], "structure": {"cell_ang": [[2.527, 0.0, 0.0], [0.0, 4.376, 0.0], [-1.263, 0.729, 14.56]], "atoms_ang": ["Cu 1.263 0.728 1.071", "Cu 2.527 1.454 3.147", "Cu 3.790 2.189 5.206", "Cu 5.053 2.917 7.275", "Cu 6.317 3.652 9.333", "Cu 7.580 4.377 11.409", "Cu 2.527 2.909 1.080", "Cu 3.790 3.645 3.142", "Cu 5.053 4.374 5.212", "Cu 6.317 5.109 7.268", "Cu 7.580 5.837 9.339", "Cu 8.844 6.573 11.400", "Cu 10.107 7.294 13.520", "Al 8.844 5.106 13.520"]}}, "guest_on_a_face_r2SCAN": {"face": "upper", "height_over_the_host's_outermost_atom_ang": 0.11, "neighbours_ang": "2 Al at 2.527, 4 Cu at 2.529, 3 Cu at 2.646", "bader_charge_e": 1.01, "work_function_eV": {"upper_face": 4.65, "lower_face": 4.85}, "starts_on_the_coarser_mesh": [{"start": "one of the search's", "ended": "as the one given"}, {"start": "one of the search's", "energy_eV": 0.0}], "structure": {"cell_ang": [[2.527, 0.0, 0.0], [0.0, 4.376, 0.0], [0.0, 0.0, 24.9]], "atoms_ang": ["Cu 1.263 0.725 6.294", "Cu 2.527 1.455 8.333", "Cu 3.790 2.187 10.386", "Cu 5.053 2.918 12.439", "Cu 6.317 3.647 14.500", "Cu 7.580 4.381 16.563", "Cu 2.527 2.913 6.294", "Cu 3.790 3.644 8.333", "Cu 5.053 4.375 10.386", "Cu 6.317 5.106 12.439", "Cu 7.580 5.838 14.499", "Cu 8.844 6.565 16.558", "Cu 10.107 7.302 18.662", "Al 8.844 5.114 18.770"]}}, "clean_slab_r2SCAN": {"work_function_eV": 4.84, "largest_move_from_the_crystal's_sites_ang": 0.03}, "rigid_opening_with_guests_r2SCAN": {"columns": ["opening_ang", "energy_J_per_m2", "traction_GPa"], "rows": ["0 | 0.0 | 0.12", "0.25 | 0.261 | 17.4", "0.45 | 0.652 | 20.7", "0.65 | 1.06 | 19.6", "0.9 | 1.504 | 15.9", "1.4 | 2.118 | 9.17", "2.2 | 2.552 | 3.04", "apart | 2.762 | –"]}, "rigid_opening_clean_r2SCAN": {"columns": ["opening_ang", "energy_J_per_m2", "traction_GPa"], "rows": ["0 | 0.0 | -0.06", "0.25 | 0.278 | 18.6", "0.45 | 0.699 | 22.2", "0.65 | 1.139 | 21.2", "0.9 | 1.627 | 17.7", "1.4 | 2.323 | 10.6", "2.2 | 2.87 | 4.18", "apart | 3.151 | –"]}, "run_times": ["r²SCAN relaxation of the crystal, in VASP (1 atoms): 227 s on 16 vCPUs (AMD EPYC).", "a search of cuts and their faces on the learned potential PET-MAD (7 atoms): 66 s on 16 vCPUs (Intel Xeon).", "r²SCAN relaxation of a slab, in VASP, 4 runs (7 to 14 atoms): 104 to 282 s each on 16 vCPUs (AMD EPYC, Intel Xeon).", "r²SCAN relaxation of a slab, from a shake, in VASP, 2 runs (7 to 14 atoms): 236 to 583 s each on 16 vCPUs (AMD EPYC).", "a search of faces in a wider cell on the learned potential PET-MAD (14 atoms): 86 s on 16 vCPUs (Intel Xeon).", "a search of a guest's sites on the learned potential PET-MAD (14 atoms): 65 s on 16 vCPUs (AMD EPYC).", "r²SCAN single point of the closed cell, in VASP, 3 runs (14 atoms): 194 to 1,129 s each on 16 vCPUs (AMD EPYC, Intel Xeon).", "r²SCAN single point of a slab, in VASP, 4 runs (14 atoms): 436 to 746 s each on 16 vCPUs (AMD EPYC, Intel Xeon).", "r²SCAN single point of a partly opened cut, in VASP, 12 runs (14 atoms): 459 to 850 s each on 16 vCPUs (AMD EPYC, Intel Xeon).", "PBEsol relaxation of the crystal, in VASP (1 atoms): 38 s on 16 vCPUs (AMD EPYC).", "PBEsol single point of the closed cell, in VASP, 2 runs (14 atoms): 347 to 398 s each on 16 vCPUs (AMD EPYC).", "PBEsol single point of a slab, in VASP, 4 runs (14 atoms): 228 to 426 s each on 16 vCPUs (AMD EPYC, Intel Xeon).", "PBEsol single point of a partly opened cut, in VASP, 2 runs (14 atoms): 470 to 628 s each on 16 vCPUs (AMD EPYC).", "RPBE relaxation of the crystal, in VASP (1 atoms): 43 s on 16 vCPUs (AMD EPYC).", "RPBE single point of the closed cell, in VASP, 2 runs (14 atoms): 498 to 603 s each on 16 vCPUs (AMD EPYC, Intel Xeon).", "RPBE single point of a slab, in VASP, 4 runs (14 atoms): 332 to 544 s each on 16 vCPUs (AMD EPYC, Intel Xeon).", "RPBE single point of a partly opened cut, in VASP, 2 runs (14 atoms): 465 to 535 s each on 16 vCPUs (AMD EPYC).", "r²SCAN+rVV10 single point of the closed cell, in VASP, 2 runs (14 atoms): 697 to 833 s each on 16 vCPUs (AMD EPYC).", "r²SCAN+rVV10 single point of a slab, in VASP, 4 runs (14 atoms): 499 to 998 s each on 16 vCPUs (AMD EPYC).", "r²SCAN+rVV10 single point of a partly opened cut, in VASP, 2 runs (14 atoms): 736 to 1,044 s each on 16 vCPUs (AMD EPYC).", "r²SCAN relaxation of the crystal with its guest, in VASP (14 atoms): 233 s on 16 vCPUs (Intel Xeon)."]}